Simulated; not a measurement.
{"formula": "Sc8SiTe3", "space_group": "Pm", "property": "a calculation that gave no result", "of": {"calculation": "a calculation under pressure"}, "method": {"name": "a calculation under pressure, for the crystal as relaxed in r²SCAN", "program": "The DFT code for the ground state"}, "caution": "The crystal's structure or ground state is in some doubt; see the notes after the results.", "structure": {"cell": {"a": 10.639, "b": 3.975, "c": 19.633, "beta": 90.15}, "sites": [["Sc", "1a", 0, 0, 0], ["Sc", "1a", 0, 0, 0.4975], ["Sc", "1a", 0.142, 0, 0.2681], ["Sc", "1a", 0.2821, 0, 0.6104], ["Sc", "1a", 0.3213, 0, 0.4089], ["Sc", "1a", 0.361, 0, 0.8078], ["Sc", "1a", 0.4214, 0, 0.1669], ["Sc", "1a", 0.5906, 0, 0.6655], ["Sc", "1a", 0.6323, 0, 0.295], ["Sc", "1a", 0.6832, 0, 0.913], ["Sc", "1a", 0.7105, 0, 0.1208], ["Sc", "1a", 0.8586, 0, 0.7687], ["Sc", "1b", 0.0777, 0.5, 0.3778], ["Sc", "1b", 0.1238, 0.5, 0.7527], ["Sc", "1b", 0.1805, 0.5, 0.1358], ["Sc", "1b", 0.2096, 0.5, 0.9274], ["Sc", "1b", 0.3594, 0.5, 0.2768], ["Sc", "1b", 0.5009, 0.5, 0.0501], ["Sc", "1b", 0.5021, 0.5, 0.5436], ["Sc", "1b", 0.6462, 0.5, 0.782], ["Sc", "1b", 0.7906, 0.5, 0.4253], ["Sc", "1b", 0.8194, 0.5, 0.636], ["Sc", "1b", 0.8687, 0.5, 0.2504], ["Sc", "1b", 0.9191, 0.5, 0.8817], ["Si", "1a", 0.101, 0, 0.8517], ["Si", "1a", 0.8974, 0, 0.349], ["Si", "1b", 0.6025, 0.5, 0.1965], ["Te", "1a", 0.0256, 0, 0.6494], ["Te", "1a", 0.2833, 0, 0.0364], ["Te", "1a", 0.7187, 0, 0.5341], ["Te", "1a", 0.975, 0, 0.1498], ["Te", "1b", 0.2158, 0.5, 0.5074], ["Te", "1b", 0.3921, 0.5, 0.6993], ["Te", "1b", 0.4767, 0.5, 0.9], ["Te", "1b", 0.5267, 0.5, 0.3952], ["Te", "1b", 0.7841, 0.5, 0.0126]], "relaxed_in": "r²SCAN", "starting_structure": "a guess, made by putting other elements into another crystal's structure, and relaxing or resizing it with learned potentials"}, "ground_state": {"method": "r²SCAN", "program": "dft", "energy_above_hull_meV_per_atom": 0, "magnetic_order": "antiferromagnetic", "kind_of_order_is_decided_in_this_method": false}, "notes_on_the_results": {"notes": ["A strained cell's calculation didn't finish.", "The remaining notes are on the crystal's structure and ground state.", "The magnetic order is undecided, since the lowest states are too close to rank with confidence. Only some starts reach its moments, and DFT often gives such a metal moments that the real one lacks, so this one's may not be real."]}, "run_times": {"this_calculation": ["r²SCAN relaxation in a fixed cell, unfinished (72 atoms, 60 k-points, spin-polarised): 7.4 h on 32 vCPUs (Intel Xeon)."]}}